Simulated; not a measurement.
{"formula": "FrCrN2", "space_group": "Fd-3m", "property": "band gap", "method": {"name": "HSE06, without phonons or spin–orbit coupling", "program": "dft", "known_error": "In our tests HSE06 and r²SCAN disagreed on which magnets are half-metals, as on Co₂MnSi and Co₂FeSi, and we have no test of one spin's gap against measurement."}, "notes": ["HSE06 exaggerates a metal's splitting of the spins, and can make a half-metal of one that really has no such gap, or no moments.", "The calculation keeps the crystal's symmetry, so it could miss a gap that needs orbitals or charges to order, or atoms to pair.", "The remaining notes are on the crystal's structure and ground state.", "Nearly all the compounds of Fr from which the hull is built are copies of like elements' compounds, so a missing competing phase is likelier than usual.", "r²SCAN can give a metal moments that are too large, or that the real one lacks, and can choose the wrong order."], "caution": "The crystal's structure or ground state is in some doubt; see the notes after the results.", "structure": {"origin_choice": 2, "cell": {"a": 8.264}, "sites": [["Fr", "8a", 0.125, 0.125, 0.125], ["Cr", "8b", 0.375, 0.375, 0.375], ["N", "16d", 0.5, 0.5, 0.5]], "relaxed_in": "r²SCAN", "starting_structure": "a guess, made by putting other elements into another crystal's structure, with its cell estimated from like compounds, by learned potentials and a fit to DFT's volumes"}, "values": {"band_gap_eV": 0.0, "gap_of_one_spin_eV": 3.21}, "ground_state": {"method": "r²SCAN", "program": "dft", "energy_above_hull_meV_per_atom": 3, "band_gap_eV": 0.0, "band_gap_with_spin_orbit_eV": 0.0, "magnetic_order": "ferromagnetic"}, "notes_on_the_results": {"notes": ["It is a half-metal in HSE06: the minority spin has a gap of 3.21 eV, with the Fermi level about 2.1 eV above the gap's lower edge.", "In r²SCAN it is a half-metal too.", "The remaining notes are on the crystal's structure and ground state.", "The Cr ions lie on a symmetry axis and, by a rough count from the net moment, may have their d level partly filled, and no run started from a Jahn–Teller distortion that alternates from ion to ion. So r²SCAN could have missed a gap that needs such a distortion, or an order of the orbitals or charges."]}, "run_times": {"this_property": ["HSE06 single point with band energies, 2 runs (8 atoms, 5×5×5 k-mesh, bands at 5 k-points, spin-polarised): 66 to 71 s each on 16 vCPUs (Intel Xeon).", "PBEsol+U single point, 4 runs (8 atoms, 16 k-points, spin-polarised): 5 to 9 s each on 4 vCPUs (Intel Xeon), summing to 27 s.", "PBEsol+U search for the lowest filling of the orbitals (8 atoms, 16 k-points, spin-polarised, light settings): 4 s on 4 vCPUs (Intel Xeon).", "Together these used 39 vCPU-minutes."]}}